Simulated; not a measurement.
{"film": "amorphous In–Ga oxide (In:Ga = 1:2)", "defect": "two H in an oxygen vacancy", "series": "Pairs of H in oxygen vacancies in amorphous In–Ga oxide (In:Ga = 1:2), from site to site", "method": "Plane-wave PAW DFT in our DFT code, at the one k-point (¼, ¼, ¼) and at the film's own fixed lattice. r²SCAN found the structures, with the middle of a smooth cutoff at 330 eV in the searches and then at 540 eV. HSE06, DD-PBE0 and HISS are single points at those structures, at 510 eV. DD-PBE0 has 1/ε∞ = 0.284 of exact exchange, by the film's calculated ε∞, and HISS is a double range-separated hybrid. An even number of electrons was relaxed without spin, and then tested for a lower magnetic state in r²SCAN, but in the hybrids only at saddles with a narrow gap. \"HSE06, relaxed\" is no single point, but has each structure converged again in HSE06. At each charge DFT relaxed starting structures about the site, and for a full shell that stayed there a learned potential proposed more. The lowest form at the site was taken, which needn't be the lowest in the cell. Where hops were searched, it then settled, step by step, into any lower minimum that it reaches with its electrons kept, either over less than 0.2 eV or, if that minimum is no hop away, by a way no higher than its lowest hop. Values are for the settled form unless they say otherwise. At charge 0 only forms with both H on metals were searched, and others may lie lower. At +2, which was searched less widely, the pair is H₂, or one H on metal with a hydroxyl near it. A hop moves an O or H by over 1.5 Å to another site, or changes what an H is bonded to. It keeps any trapped electrons at every minimum and saddle on its way, and in r²SCAN has a barrier back of at least 0.15 eV. Its barrier is r²SCAN's highest saddle over the start, with no zero-point energy or correction for images. Where it has several, those within 0.1 eV of that one were tested too, and some lower ones, as where its prefactor is large. Its rate adds the waiting time over any of them that lengthens the wait by a quarter or more in some method. An untested one may still be the slowest. A rate is along that one way, and counts no time in any minimum but the start. A hop's end may fall further. A single hop may be undone, so these aren't the activation energies of diffusion. Climbing-image nudged elastic bands (NEBs) ran towards the likeliest neighbouring minima. A saddle was sought at each hump, and any that converged was relaxed down both sides, until saddles, or NEBs with no hump, joined the two ends, or a few rounds had run. The lowest hops found are given, with each sort of end in turn. Rates are from harmonic transition-state theory with quantum modes and no thermal expansion, times Skodje and Truhlar's tunnelling factor for a parabolic barrier. A prefactor is one saddle's rate divided by exp(−barrier/kT), so it includes the zero-point energy, which the barrier leaves out. Every method's rate has r²SCAN's prefactor, in which any other mode within 15 cm⁻¹ of zero counts as 15. The modes are the whole cell's, at the lower cutoff. Structures and charges are r²SCAN's. In, Ga and Zn count as bonded to O within 2.65, 2.35 and 2.5 Å, and to H within 2.45, 2.2 and 2.25. A bond to O is broken or made if it passes that by 0.15 Å on both sides. Coordinates are in Å from the O, the vacant site, the H or the middle of two H.", "film's_making": "The film is modelled by 8 cubic, periodic and stoichiometric cells of 180 atoms, with no surface and no hydrogen of their own. A learned potential cooled each from a melt, at 10 K/ps from 1,900 to 700 K, at no pressure. r²SCAN relaxed the cells to zero pressure, though a cube keeps a shear stress of about 1 GPa, and aged them: it put a vacancy (neutral, and +2) or a proton at each O, or a hydride beside each metal atom, relaxed, undid that and relaxed again, and kept any form that was over 0.04 eV lower with no O–O or metal–metal bond. A wider search can still find lower ones. A sputtered or ALD film isn't made so, and its structure may differ.", "known_errors": "At 34 sites r²SCAN's search was repeated with twice the effort and another seed. Of their 50 lowest barriers, 37 stayed within 0.05 eV. The rest moved by a median of 24%, and three several-fold, mostly as the defect began in another form. At the full cutoff and with opposite finite differences, 12 hops' r²SCAN prefactors moved by 0.08 of a decade (root mean square; 20%), but the harmonic approximation itself wasn't tested. Converged again in cells eight times as large, in r²SCAN at the lower cutoff, 61 barriers moved by 0.10 eV (root mean square; 12% of their mean), and most where the defect rearranges the film widely. Nine more had saddles whose filled level lay over r²SCAN's conduction edge or within 0.3 eV of it, and at least four of those ionised. Even with their electrons kept at the defect, the nine fell by 25% on average (17% in HSE06 at those structures), and two by over 75%. At the same structures, 31 r²SCAN barriers differed in VASP by 0.05 eV (root mean square; 6%). Against the RPA at the same structures, 36 barriers of defects with H were on average 12% lower in r²SCAN, and 7 to 8% in HSE06 and DD-PBE0, while HISS's scattered by 12%. For 24 of bare vacancies, the root mean square difference was 5% in HSE06 and DD-PBE0, 10% in r²SCAN and 14% in HISS.", "lab_check": "We found no measured barrier or rate that is known to be this defect's, so these values are unchecked. Models of films' anneals and transistors' drift that were built on like calculations have missed their tests against measurements.", "cell": {"atoms": "In24 Ga48 O108", "side_Å": 13.02, "film's_density_g/cm³": 5.82}, "site": "cell 1, site 165 (InGa2), an O that was chosen at random, apart from its cell's others", "charges": [{"charge": "0", "start": {"vacant_O_site_in_the_perfect_film": {"its_metals_(and_how_many_O_each_has)": "Ga at 1.84 Å (4 O), Ga at 1.88 Å (5 O), In at 2.17 Å (6 O)", "Bader_charge_e": -1.3, "electron's_potential_energy_over_the_mean_at_O_eV": 0.01}, "hydrogen_is": "two H on metals", "hydrogen": [{"nearest_O_Å": 2.646, "its_metals": "Ga at 1.54 Å (3 O)", "other_H_Å": 2.622, "Bader_charge_e": -0.39}, {"nearest_O_Å": 2.503, "its_metals": "In at 1.97 Å (5 O), In at 2.00 Å (4 O)", "other_H_Å": 2.622, "Bader_charge_e": -0.48}]}, "search": "61 relaxations at neighbouring places, 28 NEBs and 32 saddles", "ionising": "It can give electrons to the conduction band, as it becomes one H on metal and a hydroxyl. In r²SCAN the lowest such way found has its top 2.08 eV over the start. That is only an upper bound, and has no rate, since the band lies well over its true edge at this k-point.", "hops": [{"hop": "H moves among the metals", "saddles_on_the_way": 1, "H_moves_Å": [0.4, 3.78], "film's_change": {"furthest_move": "O by 0.65 Å", "move_over_0.5_Å": "1 O"}, "saddle": {"its_unstable_mode_moves_most": "H", "hydrogen": [{"nearest_O_Å": 2.777, "its_metals": "Ga at 1.56 Å (3 O)", "other_H_Å": 4.018, "Bader_charge_e": -0.4}, {"nearest_O_Å": 2.17, "its_metals": "Ga at 1.60 Å (4 O), In at 2.20 Å (6 O)", "other_H_Å": 4.018, "Bader_charge_e": -0.4}], "atoms_within_3.5_Å_of_the_moving_H_xyz": "H 0.00 0.00 0.00; Ga 0.08 -0.02 1.60; O 1.63 1.18 0.82; In -0.60 -2.02 -0.65; O -1.55 -0.30 -1.65; O -1.27 -1.44 1.27; Ga 1.78 1.76 -0.95; O 0.83 -1.41 -2.15; Ga -0.21 -0.05 -2.98; O 0.91 1.42 -2.58; O 1.22 -1.22 2.60; O -0.46 1.02 3.07", "imaginary_wavenumber_cm⁻¹": 344}, "end": {"hydrogen_is": "two H on metals", "hydrogen": [{"nearest_O_Å": 2.771, "its_metals": "Ga at 1.57 Å (3 O)", "other_H_Å": 5.492, "Bader_charge_e": -0.42}, {"nearest_O_Å": 2.586, "its_metals": "Ga at 1.85 Å (4 O), In at 1.88 Å (5 O)", "other_H_Å": 5.492, "Bader_charge_e": -0.45}]}, "end_over_the_start_eV": {"r²SCAN": -0.71, "HSE06": -0.58, "DD-PBE0": -0.54, "HISS": -0.45, "HSE06, relaxed": -0.58}, "barrier_eV": {"r²SCAN": 0.7, "HSE06": 0.8, "DD-PBE0": 0.84, "HISS": 0.96, "HSE06, relaxed": 0.79}, "barrier's_range_across_methods": {"eV": 0.26, "percent_of_their_mean": 31}, "zero-point_change_eV": -0.04, "rates": {"100 °C": {"prefactor_THz": 56.0, "log10_of_the_rate_per_second": {"r²SCAN": 4.3, "HSE06": 2.9, "DD-PBE0": 2.4, "HISS": 0.8, "HSE06, relaxed": 3.1}, "range_in_decades": 3.5, "H's_rate_over_D's": 1.1}, "250 °C": {"prefactor_THz": 55.0, "log10_of_the_rate_per_second": {"r²SCAN": 7.0, "HSE06": 6.0, "DD-PBE0": 5.7, "HISS": 4.5, "HSE06, relaxed": 6.1}, "range_in_decades": 2.5, "H's_rate_over_D's": 1.2}, "400 °C": {"prefactor_THz": 55.0, "log10_of_the_rate_per_second": {"r²SCAN": 8.5, "HSE06": 7.7, "DD-PBE0": 7.5, "HISS": 6.6, "HSE06, relaxed": 7.8}, "range_in_decades": 1.9, "H's_rate_over_D's": 1.2}}}, {"hop": "H moves among the metals", "saddles_on_the_way": 1, "H_moves_Å": [0.3, 2.29], "film's_change": {"furthest_move": "O by 1.42 Å", "move_over_0.5_Å": "4 O", "bonds_broken": "2 Ga–O", "bonds_made": "2 In–O"}, "saddle": {"its_unstable_mode_moves_most": "O", "hydrogen": [{"nearest_O_Å": 2.706, "its_metals": "Ga at 1.53 Å (3 O)", "other_H_Å": 2.203, "Bader_charge_e": -0.37}, {"nearest_O_Å": 2.433, "its_metals": "Ga at 1.57 Å (3 O)", "other_H_Å": 2.203, "Bader_charge_e": -0.41}], "moving_O's_metals": "Ga at 1.82 Å (4 O), Ga at 1.86 Å (5 O)", "atoms_within_3.5_Å_of_the_moving_O_xyz": "O 0.00 0.00 0.00; Ga -0.87 -1.08 1.19; Ga 0.69 0.64 -1.61; Ga 2.07 -0.10 1.14; H 2.00 -1.37 0.21; O 1.24 1.21 2.30; O -0.63 2.30 -1.63; O -1.40 -0.13 2.72; O 2.16 -0.59 -2.15; O -2.13 -2.24 0.56; O 0.27 -2.38 2.05; O -0.10 0.34 -3.29; O 2.08 2.01 -1.64", "imaginary_wavenumber_cm⁻¹": 99}, "end": {"hydrogen_is": "two H on metals", "hydrogen": [{"nearest_O_Å": 2.813, "its_metals": "Ga at 1.56 Å (3 O)", "other_H_Å": 2.742, "Bader_charge_e": -0.4}, {"nearest_O_Å": 2.304, "its_metals": "Ga at 1.54 Å (3 O)", "other_H_Å": 2.742, "Bader_charge_e": -0.41}]}, "end_over_the_start_eV": {"r²SCAN": 0.41, "HSE06": 0.59, "DD-PBE0": 0.63, "HISS": 0.74, "HSE06, relaxed": 0.56}, "barrier_eV": {"r²SCAN": 0.73, "HSE06": 0.88, "DD-PBE0": 0.92, "HISS": 1.0, "HSE06, relaxed": 0.85}, "barrier's_range_across_methods": {"eV": 0.27, "percent_of_their_mean": 31}, "zero-point_change_eV": -0.06, "rates": {"100 °C": {"prefactor_THz": 370.0, "log10_of_the_rate_per_second": {"r²SCAN": 4.7, "HSE06": 2.7, "HISS": 1.0, "HSE06, relaxed": 3.0}, "range_in_decades": 3.7, "H's_rate_over_D's": 0.8}, "250 °C": {"prefactor_THz": 370.0, "log10_of_the_rate_per_second": {"r²SCAN": 7.5, "HSE06": 6.1, "DD-PBE0": 5.7, "HISS": 4.9, "HSE06, relaxed": 6.3}, "range_in_decades": 2.6, "H's_rate_over_D's": 0.9}, "400 °C": {"prefactor_THz": 380.0, "log10_of_the_rate_per_second": {"r²SCAN": 9.1, "HSE06": 8.0, "DD-PBE0": 7.7, "HISS": 7.1, "HSE06, relaxed": 8.2}, "range_in_decades": 2.0, "H's_rate_over_D's": 0.9}}}, {"hop": "from two H on metals to H₂", "saddles_on_the_way": 3, "H_moves_Å": [2.28, 0.41], "film's_change": {"furthest_move": "Ga by 1.44 Å", "move_over_0.5_Å": "4 Ga and 7 O", "bonds_broken": "5 Ga–O", "bonds_made": "2 In–O and 4 Ga–O"}, "saddle": {"its_unstable_mode_moves_most": "H", "hydrogen": [{"nearest_O_Å": 2.627, "its_metals": "Ga at 1.81 Å (3 O), In at 2.37 Å (5 O)", "other_H_Å": 0.905, "Bader_charge_e": 0.0}, {"nearest_O_Å": 2.374, "its_metals": "In at 1.98 Å (5 O), In at 2.35 Å (6 O)", "other_H_Å": 0.905, "Bader_charge_e": -0.28}], "atoms_within_3.5_Å_of_the_moving_H_xyz": "H 0.00 0.00 0.00; H -0.52 0.34 -0.66; Ga 0.32 -0.62 1.67; In 0.67 0.37 -2.24; O -2.07 -1.59 -0.27; O -1.09 0.71 2.29; Ga 1.00 2.39 0.50; O 1.34 2.10 -1.29; O 0.52 -1.79 -2.11; O -0.84 2.85 0.22; In -2.72 0.05 -1.43; Ga -2.09 1.98 1.37; O 1.56 1.80 2.13; O -1.29 0.90 -2.83; Ga -1.24 -2.62 -1.63; O -0.51 -1.91 2.72", "imaginary_wavenumber_cm⁻¹": 345}, "end": {"hydrogen_is": "H₂", "hydrogen": [{"nearest_O_Å": 2.173, "its_metals": "In at 2.31 Å (6 O)", "other_H_Å": 0.752, "Bader_charge_e": -0.02}, {"nearest_O_Å": 2.109, "its_metals": "In at 2.25 Å (6 O)", "other_H_Å": 0.752, "Bader_charge_e": -0.04}], "trapped_electrons": {"of_the_highest_filled_level": "Ga with 3 O has 37% (and gains 1.01 e)"}}, "end_over_the_start_eV": {"r²SCAN": 1.82, "HSE06": 2.12, "DD-PBE0": 2.26, "HISS": 2.7, "HSE06, relaxed": 2.13}, "barrier's_range_across_methods": {"eV": 0.93, "percent_of_their_mean": 37}, "zero-point_change_eV": -0.17, "rates": {"100 °C": {"prefactor_THz": 110000.0, "log10_of_the_rate_per_second": {"HSE06": -16.3, "DD-PBE0": -18.3, "HISS": -24.0, "HSE06, relaxed": -16.3}, "range_in_decades": 7.7, "H's_rate_over_D's": 1.3}, "250 °C": {"prefactor_THz": 53000.0, "log10_of_the_rate_per_second": {"HSE06": -7.0, "DD-PBE0": -8.5, "HISS": -12.5, "HSE06, relaxed": -7.0}, "range_in_decades": 5.5, "H's_rate_over_D's": 1.3}, "400 °C": {"prefactor_THz": 39000.0, "log10_of_the_rate_per_second": {"HSE06": -1.9, "DD-PBE0": -3.0, "HISS": -6.1, "HSE06, relaxed": -1.9}, "range_in_decades": 4.3, "H's_rate_over_D's": 1.3}}, "notes": ["At the saddle, in r²SCAN, the highest filled level lies over the conduction edge or within 0.3 eV of it, so in a larger cell the band may take its electrons.", "Its prefactor is unusually large, as the modes are much softer at the saddle. The harmonic rate may be too high, or another of its saddles may limit it."]}]}], "note_on_the_runs": "A run of rough relaxations has up to four, with the time of all and the steps of the longest.", "run_times": ["rough r²SCAN relaxations of a search, in our DFT code, 16 runs (181 atoms): 478 to 2,247 s each on 4 vCPUs (AMD EPYC, Intel Xeon).", "rough r²SCAN bands, with their saddles and descents, in our DFT code, 14 runs (181 atoms): 486 to 5,735 s each on 8 vCPUs (AMD EPYC, Intel Xeon).", "rough r²SCAN bands, with their saddles and descents, in our DFT code, 14 runs (181 atoms): 244 to 2,864 s each on 4 vCPUs (AMD EPYC, Intel Xeon).", "r²SCAN saddle search and single point, in our DFT code, 4 runs (181 atoms): 325 to 2,664 s each on 8 vCPUs (AMD EPYC, Intel Xeon).", "single points in HSE06, DD-PBE0, HISS, with the search for lower states, in our DFT code, 6 runs (181 atoms): 42 to 106 s each on one H100.", "HSE06 saddle search and single point, in our DFT code, 3 runs (181 atoms): 33 to 68 s each on one H100.", "r²SCAN relaxation and single point, in our DFT code, 3 runs (181 atoms): 225 to 508 s each on 8 vCPUs (AMD EPYC, Intel Xeon).", "HSE06 relaxation and single point, in our DFT code, 3 runs (181 atoms): 23 to 33 s each on one H100.", "the whole cell's rough r²SCAN force constants, by finite differences, in our DFT code, 4 runs (181 atoms): 215 to 246 s each on one H100."]}